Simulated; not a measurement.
{"formula": "La2Pd6Al", "space_group": "R-3m", "property": "orbital make-up of the electronic states", "method": {"name": "r²SCAN, with Löwdin's projections of the states", "program": "our DFT code", "known_error": "In our tests on 61 crystals, our DFT code and VASP agreed within 0.05 eV on a centre and 1 point on a share nine times in ten, but another choice of orbitals often changes a share by 10 to 60% of itself, and typically moves a centre by 0.1 eV, or by 0.3 for an early metal's d and 0.7 for a metal's p."}, "notes": ["Our DFT code projects the states on free atoms' orbitals, made orthogonal by Löwdin's method, and our own script averages over energy, so counts and shares are approximate.", "A shell's centre is the mean energy of the middle 80% of its filled states, over all its element's atoms, and its marks are the means around their 10% and 90% points. Its count includes its share of the bonds, so a formally empty shell has one too.", "Energies are from the Fermi level, and states are counted down to −12 eV, or −17 for La 5d and Al 3p. A shell may have gaps between its marks, so its centre is a mean and needn't be a level. Weight in a distant band can pull a mark far out, and the centre too.", "Densities of states are of both spins, and are converged to about 5%, except beside narrow peaks and in dips. Those at the Fermi level are averaged over about 0.1 eV, so beside a steep edge they take in its tail.", "The rest of the states lies in shells that aren't named, such as most elements' outer s, or in no orbital, as between the atoms. Most metals' empty p shells aren't projected on, so their neighbours' counts and shares take in part of that weight.", "The d shell of La is wide enough to take in part of the neighbours' states, so its weight in the filled states and at the Fermi level can be too high.", "The f shell of La is empty in the free atom, so its count is mixed in from other states, and its weight in the filled states and at the Fermi level depends much on the projection."], "caution": "The crystal's structure or ground state is in some doubt; see the notes after the results.", "values": {"filled_shells": {"La 5d": {"electrons_per_atom": 2.0, "centre_eV": -3.12, "lower_mark_eV": -5.0, "upper_mark_eV": -0.7}, "La 4f": {"electrons_per_atom": 0.2, "centre_eV": -2.7, "lower_mark_eV": -4.4, "upper_mark_eV": -0.8}, "Pd 4d": {"electrons_per_atom": 9.3, "centre_eV": -3.26, "lower_mark_eV": -4.7, "upper_mark_eV": -1.9}, "Al 3p": {"electrons_per_atom": 2.1, "centre_eV": -3.06, "lower_mark_eV": -5.1, "upper_mark_eV": -0.6}}, "states_at_the_fermi_level_per_eV_per_atom": 0.36, "mean_states_per_eV_per_atom_in_ranges_from_the_fermi_level": {"−1.5 to 0 eV": 0.35, "−0.3 to 0 eV": 0.3, "0 to 0.3 eV": 0.37, "0 to 1.5 eV": 0.51}, "shares_at_the_fermi_level_percent": {"La 5d": 33, "Pd 4d": 19, "Al 3p": 12, "La 4f": 3, "the rest": 33}, "states_at_the_fermi_level_per_eV_per_atom_of_its_element": {"La 5d": 0.53, "La 4f": 0.043, "Pd 4d": 0.1, "Al 3p": 0.37}}, "structure": {"cell": {"a": 5.821, "c": 17.551}, "sites": [["La", "6c", 0, 0, 0.2645], ["Pd", "18h", 0.1623, 0.8377, 0.5649], ["Al", "3a", 0, 0, 0]], "relaxed_in": "r²SCAN", "starting_structure": "a guess, made by putting other elements into another crystal's structure, and relaxing or resizing it with learned potentials"}, "ground_state": {"method": "r²SCAN", "program": "our DFT code", "energy_above_hull_meV_per_atom": 0, "magnetic_order": "none"}, "notes_on_the_results": {"notes": ["Within 1.5 eV of the Fermi level the density of states, per eV and atom and averaged over about 0.1 eV, is highest (0.80) at the lower end of that range. Within 1.5 eV of the Fermi level it is lowest (0.18) at −0.75 eV.", "The remaining notes are on the crystal's structure and ground state.", "Learned potentials relaxed some other structures of this formula and put them higher, and DFT didn't calculate them, so one may still be lower."]}, "run_times": {"this_property": ["Our DFT code, r²SCAN single point with density of states (9 atoms, 8×8×8 k-mesh, 14×14×14 k-mesh for the density of states): 23 s on 16 vCPUs (AMD EPYC)."]}}